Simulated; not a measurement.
{"film": "amorphous InGaZnO₄ of low density (4.75 g/cm³)", "defect": "an oxygen vacancy", "series": "Oxygen vacancies in amorphous InGaZnO₄ of low density (4.75 g/cm³), from site to site", "method": "Plane-wave PAW DFT in our DFT code, at the one k-point (¼, ¼, ¼) and at the film's own fixed lattice. r²SCAN found the structures, with the middle of a smooth cutoff at 330 eV in the searches and then at 540 eV. HSE06, DD-PBE0 and HISS are single points at those structures, at 510 eV. DD-PBE0 has 1/ε∞ = 0.337 of exact exchange, by the film's calculated ε∞, and HISS is a double range-separated hybrid. An even number of electrons was relaxed without spin, and then tested for a lower magnetic state in r²SCAN, but in the hybrids only at saddles with a narrow gap. \"HSE06, relaxed\" is no single point, but has each structure converged again in HSE06. At each charge DFT relaxed starting structures about the site, and for a full shell that stayed there a learned potential proposed more. The lowest form at the site was taken, which needn't be the lowest in the cell. Where hops were searched, it then settled, step by step, into any lower minimum that it reaches with its electrons kept, either over less than 0.2 eV or, if that minimum is no hop away, by a way no higher than its lowest hop. Values are for the settled form unless they say otherwise. A vacancy lies at that O site of the perfect film which is left over when all O are matched to those by the least movement, so it can move while trapped electrons stay on some of the same metals. An ionised one often settles at another site, and its main level then includes that move. Annealing, which wasn't done, would let an ionised one find lower sites and the glass close up further about it, and so raise its levels. A hop moves an O or H by over 1.5 Å to another site, or changes what an H is bonded to. It keeps any trapped electrons at every minimum and saddle on its way, and in r²SCAN has a barrier back of at least 0.15 eV. Its barrier is r²SCAN's highest saddle over the start, with no zero-point energy or correction for images. Where it has several, those within 0.1 eV of that one were tested too, and some lower ones, as where its prefactor is large. Its rate adds the waiting time over any of them that lengthens the wait by a quarter or more in some method. An untested one may still be the slowest. A rate is along that one way, and counts no time in any minimum but the start. A hop's end may fall further. A single hop may be undone, so these aren't the activation energies of diffusion. Climbing-image nudged elastic bands (NEBs) ran towards the likeliest neighbouring minima. A saddle was sought at each hump, and any that converged was relaxed down both sides, until saddles, or NEBs with no hump, joined the two ends, or a few rounds had run. The lowest hops found are given, with each sort of end in turn. Rates are from harmonic transition-state theory with quantum modes and no thermal expansion, times Skodje and Truhlar's tunnelling factor for a parabolic barrier. A prefactor is one saddle's rate divided by exp(−barrier/kT), so it includes the zero-point energy, which the barrier leaves out. Every method's rate has r²SCAN's prefactor, in which any other mode within 15 cm⁻¹ of zero counts as 15. The modes are the whole cell's, at the lower cutoff. Structures and charges are r²SCAN's. In, Ga and Zn count as bonded to O within 2.65, 2.35 and 2.5 Å, and to H within 2.45, 2.2 and 2.25. A bond to O is broken or made if it passes that by 0.15 Å on both sides. Coordinates are in Å from the O, the vacant site, the H or the middle of two H.", "film's_making": "The film is modelled by 8 cubic, periodic and stoichiometric cells of 168 atoms, with no surface and no hydrogen of their own. A learned potential cooled each from a melt, at 10 K/ps from 1,900 to 700 K, in a swollen box that it then released, which left it less dense, with wider voids. r²SCAN relaxed the cells to zero pressure, though a cube keeps a shear stress of about 1 GPa, and aged them: it put a vacancy (neutral, and +2) or a proton at each O, or a hydride beside each metal atom, relaxed, undid that and relaxed again, and kept any form that was over 0.04 eV lower with no O–O or metal–metal bond. A wider search can still find lower ones. A sputtered or ALD film isn't made so, and its structure may differ.", "known_errors": "At 34 sites r²SCAN's search was repeated with twice the effort and another seed. Of their 50 lowest barriers, 37 stayed within 0.05 eV. The rest moved by a median of 24%, and three several-fold, mostly as the defect began in another form. At the full cutoff and with opposite finite differences, 12 hops' r²SCAN prefactors moved by 0.08 of a decade (root mean square; 20%), but the harmonic approximation itself wasn't tested. Converged again in cells eight times as large, in r²SCAN at the lower cutoff, 61 barriers moved by 0.10 eV (root mean square; 12% of their mean), and most where the defect rearranges the film widely. Nine more had saddles whose filled level lay over r²SCAN's conduction edge or within 0.3 eV of it, and at least four of those ionised. Even with their electrons kept at the defect, the nine fell by 25% on average (17% in HSE06 at those structures), and two by over 75%. At the same structures, 31 r²SCAN barriers differed in VASP by 0.05 eV (root mean square; 6%). Against the RPA at the same structures, 36 barriers of defects with H were on average 12% lower in r²SCAN, and 7 to 8% in HSE06 and DD-PBE0, while HISS's scattered by 12%. For 24 of bare vacancies, the root mean square difference was 5% in HSE06 and DD-PBE0, 10% in r²SCAN and 14% in HISS. ", "lab_check": "We found no measured barrier or rate that is known to be this defect's, so these values are unchecked. Models of films' anneals and transistors' drift that were built on like calculations have missed their tests against measurements.", "cell": {"atoms": "In24 Ga24 Zn24 O96", "side_Å": 13.92, "film's_density_g/cm³": 4.75}, "site": "cell 1, site 143 (In3), an O that was chosen at random, apart from its cell's others", "charges": [{"charge": "+2", "start": {"vacant_O_site_in_the_perfect_film": {"its_metals_(and_how_many_O_each_has)": "In at 2.11 Å (5 O), In at 2.14 Å (5 O), In at 2.26 Å (5 O)", "Bader_charge_e": -1.26, "electron's_potential_energy_over_the_mean_at_O_eV": 0.49}}, "search": "10 relaxations at neighbouring places, 40 NEBs and 67 saddles, after pooling with another search in this cell", "hops": [{"hop": "the vacancy moves", "saddles_on_the_way": 1, "film's_change": {"furthest_move": "O by 1.58 Å", "move_over_0.5_Å": "1 O, 1 In and 1 Zn", "bonds_broken": "1 In–O and 1 Zn–O", "bonds_made": "1 In–O"}, "saddle": {"its_unstable_mode_moves_most": "O", "moving_O's_metals": "Zn at 1.85 Å (3 O), In at 2.03 Å (4 O)", "atoms_within_3.5_Å_of_the_moving_O_xyz": "O 0.00 0.00 0.00; Zn 1.79 -0.30 0.37; In -1.25 -0.64 -1.46; Zn 0.55 2.58 -1.38; In -1.91 -0.22 2.35; O -0.50 1.32 2.76; O 2.25 -0.01 2.24; O -2.94 0.93 0.97; O -2.52 1.01 -1.85; O -1.00 3.26 -0.40; O -0.42 -2.13 -2.68", "imaginary_wavenumber_cm⁻¹": 102}, "end": {"metals_about_the_emptied_site": "InZn2"}, "end_over_the_start_eV": {"r²SCAN": 0.18, "HSE06": 0.14, "DD-PBE0": 0.13, "HISS": 0.1}, "barrier_eV": {"r²SCAN": 0.43, "HSE06": 0.41, "DD-PBE0": 0.42, "HISS": 0.4}, "barrier's_range_across_methods": {"eV": 0.03, "percent_of_their_mean": 7}, "zero-point_change_eV": 0.01, "rates": {"100 °C": {"prefactor_THz": 1.1, "log10_of_the_rate_per_second": {"r²SCAN": 6.2, "HSE06": 6.5, "DD-PBE0": 6.4, "HISS": 6.6}, "range_in_decades": 0.4}, "250 °C": {"prefactor_THz": 1.2, "log10_of_the_rate_per_second": {"r²SCAN": 7.9, "HSE06": 8.1, "DD-PBE0": 8.1, "HISS": 8.2}, "range_in_decades": 0.3}, "400 °C": {"prefactor_THz": 1.2, "log10_of_the_rate_per_second": {"r²SCAN": 8.8, "HSE06": 9.0, "DD-PBE0": 9.0, "HISS": 9.1}, "range_in_decades": 0.2}}}, {"hop": "the vacancy moves", "saddles_on_the_way": 2, "film's_change": {"furthest_move": "O by 2.10 Å", "move_over_0.5_Å": "4 O, 1 Zn and 1 In", "bonds_broken": "3 In–O and 2 Zn–O", "bonds_made": "1 In–O, 1 Ga–O and 1 Zn–O"}, "saddle": {"its_unstable_mode_moves_most": "O", "moving_O's_metals": "In at 2.02 Å (4 O), In at 2.04 Å (4 O)", "atoms_within_3.5_Å_of_the_moving_O_xyz": "O 0.00 0.00 0.00; In -0.61 -1.58 1.10; In 0.79 1.38 -1.27; O -0.78 -0.32 2.74; O 1.39 -0.23 -2.52; O 0.23 -2.96 -0.25; In -0.18 1.60 2.51; O -2.62 0.97 -1.02; In 0.55 -2.07 -2.11; O -1.01 2.80 1.06; Ga -1.96 2.63 -0.54; In -2.72 -0.92 -1.87; O -0.56 2.95 -1.69; O 2.32 2.56 -0.52", "imaginary_wavenumber_cm⁻¹": 136}, "end": {"metals_about_the_emptied_site": "In4"}, "end_over_the_start_eV": {"r²SCAN": 0.5, "HSE06": 0.37, "DD-PBE0": 0.4, "HISS": 0.36}, "barrier_eV": {"r²SCAN": 0.88, "HSE06": 0.77, "DD-PBE0": 0.78, "HISS": 0.73}, "barrier's_range_across_methods": {"eV": 0.16, "percent_of_their_mean": 20}, "zero-point_change_eV": 0.01, "rates": {"100 °C": {"prefactor_THz": 53.0, "log10_of_the_rate_per_second": {"r²SCAN": 1.8, "HSE06": 3.4, "DD-PBE0": 3.2, "HISS": 3.9}, "range_in_decades": 2.1}, "250 °C": {"prefactor_THz": 62.0, "log10_of_the_rate_per_second": {"r²SCAN": 5.3, "HSE06": 6.4, "DD-PBE0": 6.3, "HISS": 6.8}, "range_in_decades": 1.5}, "400 °C": {"prefactor_THz": 66.0, "log10_of_the_rate_per_second": {"r²SCAN": 7.2, "HSE06": 8.1, "DD-PBE0": 8.0, "HISS": 8.4}, "range_in_decades": 1.2}}}, {"hop": "the vacancy moves", "saddles_on_the_way": 5, "film's_change": {"furthest_move": "O by 2.35 Å", "move_over_0.5_Å": "9 O, 5 Zn, 3 Ga and 1 In", "bonds_broken": "3 In–O, 3 Ga–O and 7 Zn–O", "bonds_made": "2 In–O, 4 Ga–O and 6 Zn–O"}, "saddle": {"its_unstable_mode_moves_most": "O", "moving_O's_metals": "Zn at 1.94 Å (4 O), In at 2.04 Å (5 O)", "atoms_within_3.5_Å_of_the_moving_O_xyz": "O 0.00 0.00 0.00; Zn 0.51 1.77 0.60; In 0.41 0.00 -1.99; O -0.33 -2.28 -1.59; O 2.26 1.69 -0.49; O -1.61 0.38 -2.54; In 0.91 -2.91 -0.09; O -0.75 2.96 -0.52; In -2.33 -1.36 -1.62; In -2.33 1.92 -1.34", "imaginary_wavenumber_cm⁻¹": 84}, "end": {"metals_about_the_emptied_site": "In2Ga"}, "end_over_the_start_eV": {"r²SCAN": 1.02, "HSE06": 0.97, "DD-PBE0": 0.98, "HISS": 1.0}, "barrier_eV": {"r²SCAN": 1.44, "HSE06": 1.37, "DD-PBE0": 1.39, "HISS": 1.39}, "barrier's_range_across_methods": {"eV": 0.07, "percent_of_their_mean": 5}, "zero-point_change_eV": 0.01, "rates": {"100 °C": {"prefactor_THz": 7.8, "log10_of_the_rate_per_second": {"r²SCAN": -6.6, "HSE06": -5.6, "DD-PBE0": -5.8, "HISS": -5.8}, "range_in_decades": 1.0}, "250 °C": {"prefactor_THz": 9.1, "log10_of_the_rate_per_second": {"r²SCAN": -0.9, "HSE06": -0.2, "DD-PBE0": -0.4, "HISS": -0.4}, "range_in_decades": 0.7}, "400 °C": {"prefactor_THz": 9.7, "log10_of_the_rate_per_second": {"r²SCAN": 2.2, "HSE06": 2.7, "DD-PBE0": 2.6, "HISS": 2.6}, "range_in_decades": 0.6}}}], "notes": ["At the start, relaxing in HSE06 led to another structure, with a move of 0.7 Å, so that has no value."]}, {"charge": "0", "start": {"vacant_O_site_in_the_perfect_film": {"its_metals_(and_how_many_O_each_has)": "In at 2.11 Å (5 O), In at 2.14 Å (5 O), In at 2.26 Å (5 O)", "Bader_charge_e": -1.26, "electron's_potential_energy_over_the_mean_at_O_eV": 0.49}, "trapped_electrons": {"of_the_highest_filled_level": "In with 3 O has 21% (and gains 0.61 e), In with 4 O has 18% (and gains 0.48 e)", "closest_of_those_metals": "In–In at 2.96 Å, against 3.55 in the perfect film"}}, "search": "11 relaxations at neighbouring places, 9 NEBs and 11 saddles", "ionising": "It can give electrons to the conduction band. In r²SCAN the lowest such way found has its top 0.93 eV over the start. That is only an upper bound, and has no rate, since the band lies well over its true edge at this k-point.", "hops": [{"hop": "the vacancy moves", "saddles_on_the_way": 1, "film's_change": {"furthest_move": "O by 2.49 Å", "move_over_0.5_Å": "3 O and 2 In", "bonds_broken": "4 In–O", "bonds_made": "2 In–O"}, "saddle": {"its_unstable_mode_moves_most": "O", "moving_O's_metals": "In at 2.11 Å (5 O), In at 2.13 Å (4 O), In at 2.27 Å (5 O), In at 2.58 Å (5 O)", "atoms_within_3.5_Å_of_the_moving_O_xyz": "O 0.00 0.00 0.00; In -0.81 -1.26 1.48; In 1.11 1.65 -0.76; In 0.79 -1.64 -1.35; In -2.08 -0.54 -1.43; O 1.79 0.11 -2.01; O 0.32 -2.69 0.43; O -2.41 1.46 -0.40; O -0.61 0.13 3.03; O -2.97 -0.93 0.70; Ga -1.62 2.99 0.13; O -0.18 3.28 -0.96", "imaginary_wavenumber_cm⁻¹": 136}, "end": {"trapped_electrons": {"of_the_highest_filled_level": "In with 3 O has 24% (and gains 0.77 e), In with 4 O has 14% (and gains 0.38 e)", "closest_of_those_metals": "In–In at 2.81 Å, against 3.50 in the perfect film"}, "metals_about_the_emptied_site": "In4"}, "end_over_the_start_eV": {"r²SCAN": -0.34, "HSE06": -0.34, "DD-PBE0": -0.28, "HISS": -0.27, "HSE06, relaxed": -0.36}, "barrier_eV": {"r²SCAN": 0.77, "HSE06": 0.99, "DD-PBE0": 1.31, "HISS": 1.41, "HSE06, relaxed": 1.0}, "barrier's_range_across_methods": {"eV": 0.64, "percent_of_their_mean": 58}, "zero-point_change_eV": -0.09, "rates": {"100 °C": {"prefactor_THz": 620.0, "log10_of_the_rate_per_second": {"DD-PBE0": -2.9}}, "250 °C": {"prefactor_THz": 450.0, "log10_of_the_rate_per_second": {"DD-PBE0": 2.0}}, "400 °C": {"prefactor_THz": 390.0, "log10_of_the_rate_per_second": {"DD-PBE0": 4.8}}}, "notes": ["At the saddle, in r²SCAN, HSE06, HISS and relaxed HSE06, the highest filled level lies over the conduction edge or within 0.3 eV of it, so in a larger cell the band may take its electrons.", "At the saddle, in HISS, two electrons are unpaired, though the structure was found without spin."]}]}], "note_on_the_runs": "A run of rough relaxations has up to four, with the time of all and the steps of the longest.", "run_times": ["rough r²SCAN relaxations of a search, in our DFT code, 6 runs (167 atoms): 228 to 517 s each on 8 vCPUs (AMD EPYC).", "rough r²SCAN bands, with their saddles and descents, in our DFT code, 49 runs (167 atoms): 171 to 2,160 s each on 8 vCPUs (AMD EPYC, AMD EPYC 9755, Intel Xeon).", "a rough r²SCAN saddle and its descents, in our DFT code, 4 runs (167 atoms): 283 to 589 s each on 4 vCPUs (AMD EPYC, AMD EPYC 9755).", "r²SCAN saddle search and single point, in our DFT code, 5 runs (167 atoms): 391 to 840 s each on 8 vCPUs (AMD EPYC, AMD EPYC 9755).", "single points in HSE06, DD-PBE0, HISS, with the search for lower states, in our DFT code, 4 runs (167 atoms): 41 to 51 s each on one H100.", "HSE06 saddle search and single point, in our DFT code, 2 runs (167 atoms): 33 to 42 s each on one H100.", "r²SCAN relaxation and single point, in our DFT code, 4 runs (167 atoms): 270 to 384 s each on 8 vCPUs (AMD EPYC, AMD EPYC 9755).", "HSE06 relaxation and single point, in our DFT code, 2 runs (167 atoms): 23 s each on one H100.", "the whole cell's rough r²SCAN force constants, by finite differences, in our DFT code, 3 runs (167 atoms): 207 to 213 s each on one H100.", "single points in HSE06, DD-PBE0, HISS, with the search for lower states, in our DFT code, 4 runs (167 atoms): 42 to 248 s each on one H200.", "HSE06 saddle search and single point, in our DFT code, 2 runs (167 atoms): 35 to 40 s each on one H200.", "HSE06 relaxation and single point, in our DFT code, 2 runs (167 atoms): 25 to 31 s each on one H200.", "the whole cell's rough r²SCAN force constants, by finite differences, in our DFT code, 3 runs (167 atoms): 183 to 208 s each on one H200."]}